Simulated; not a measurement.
{"material": "amorphous As₅Ge₅Si₅Te₈₅", "family": "chalcogenide glasses", "design": {"Ge": 5, "As": 5, "Sb": 0, "Si": 5, "Ga": 0, "chalcogens": {"Te": 100}}, "nominal_atomic_percent": {"As": 5, "Ge": 5, "Si": 5, "Te": 85.0}, "method": "One small cell of this glass, which a learned potential quenched from the melt. r²SCAN-D3 in the DFT code relaxed the atoms without spin, in a cell whose volume the potential had set, and HSE06 was run on the result. A gap lies between a cell's highest filled and lowest empty levels at Γ. The gap without tail states leaves about four orbitals per hundred atoms out of each band. The formation energy is from the elements' crystals, with no correction. The quench is many orders of magnitude faster than any real melt's, and the glass has no hydrogen or pores, so a deposited film may be denser or lighter. This composition may crystallise or unmix when it is really melted. In tests r²SCAN-D3 lowered the potential's resting cells by 20 to 75 meV/atom, so the potential's structures are approximate.", "check_against_measurements": "None of these values has been checked against measurements.", "atoms_in_the_cell": {"As": 4, "Ge": 4, "Si": 4, "Te": 68}, "shows_crystalline_order": false, "formation_energy_ev_per_atom": 0.09, "r2scan_gap_ev": 0.611, "r2scan_gap_without_tail_states_ev": 0.931, "hse06_gap_ev": 0.919, "hse06_gap_without_tail_states_ev": 1.288, "relaxation": {"converged": true, "steps": 15, "energy_change_ev": -2.868, "largest_force_left_ev_per_angstrom": 0.052}, "structure_from_the_learned_potential": {"cubic_cell_side_angstrom": 14.187, "positions_angstrom": {"As": [[6.33, 7.663, 5.774], [6.6, 8.801, 11.99], [1.623, 13.463, 10.456], [12.255, 3.086, 1.157]], "Ge": [[4.388, 12.466, 4.164], [10.987, 6.442, 1.537], [13.966, 9.057, 0.017], [12.643, 8.483, 10.702]], "Si": [[1.197, 0.552, 12.441], [2.214, 12.151, 0.838], [13.76, 14.15, 9.44], [1.748, 4.662, 6.958]], "Te": [[13.433, 6.551, 0.555], [2.253, 4.607, 9.436], [3.528, 11.877, 6.558], [7.425, 3.497, 5.393], [6.621, 3.486, 8.427], [5.836, 4.066, 11.203], [11.266, 4.464, 3.258], [7.707, 8.795, 0.246], [10.626, 8.765, 12.368], [5.447, 13.384, 10.049], [9.937, 0.241, 9.565], [12.09, 9.759, 8.494], [0.073, 13.019, 13.937], [8.521, 6.153, 5.641], [1.982, 3.743, 0.456], [3.965, 4.775, 5.726], [5.553, 3.095, 1.748], [3.284, 1.429, 13.568], [6.462, 14.051, 4.232], [2.9, 6.396, 3.705], [0.358, 10.966, 8.066], [12.987, 5.942, 10.249], [9.137, 12.421, 7.789], [9.285, 4.027, 8.991], [13.525, 9.503, 4.372], [4.273, 6.556, 9.42], [11.066, 8.528, 5.236], [10.332, 12.221, 4.385], [6.457, 0.421, 1.499], [0.278, 6.598, 6.212], [8.715, 12.665, 12.863], [11.765, 10.481, 0.064], [9.877, 8.522, 2.709], [9.038, 5.475, 14.162], [12.197, 5.711, 7.608], [1.83, 9.753, 1.571], [7.59, 11.543, 0.93], [5.297, 6.825, 2.411], [6.611, 13.525, 7.478], [13.474, 13.375, 7.068], [3.34, 0.96, 9.442], [9.767, 2.11, 6.261], [1.15, 3.104, 3.579], [7.656, 10.98, 10.88], [2.52, 8.687, 8.797], [6.524, 8.761, 8.249], [4.176, 9.599, 12.715], [10.477, 1.25, 0.418], [2.67, 6.072, 13.247], [11.974, 13.15, 10.959], [8.933, 6.326, 10.687], [0.692, 9.281, 11.746], [13.765, 2.508, 12.23], [0.462, 2.579, 6.329], [3.195, 9.154, 6.103], [7.082, 1.903, 12.405], [2.47, 13.638, 2.871], [9.808, 2.52, 12.18], [10.096, 0.736, 3.826], [13.615, 2.479, 9.398], [5.01, 10.191, 3.021], [12.816, 11.908, 3.167], [13.492, 1.295, 2.65], [9.226, 8.16, 8.595], [7.213, 9.941, 4.716], [4.034, 12.386, 13.23], [8.156, 4.025, 2.285], [5.381, 5.861, 13.703]]}}, "structure_relaxed_by_dft": {"cubic_cell_side_angstrom": 14.187, "positions_angstrom": {"As": [[6.167, 7.853, 5.956], [6.483, 9.066, 12.215], [1.657, 13.365, 10.313], [12.176, 3.23, 1.186]], "Ge": [[4.165, 12.637, 4.428], [11.018, 6.461, 1.684], [13.726, 9.096, 14.105], [12.52, 8.575, 10.558]], "Si": [[1.179, 0.522, 12.237], [2.071, 12.165, 0.86], [13.766, 13.988, 9.343], [1.821, 4.712, 6.757]], "Te": [[13.408, 6.574, 0.497], [2.522, 4.466, 9.167], [3.457, 11.886, 6.854], [7.49, 3.496, 5.494], [6.291, 3.54, 8.858], [5.99, 3.633, 11.612], [11.467, 4.511, 3.375], [7.84, 9.018, 0.387], [10.577, 8.721, 12.292], [5.265, 13.105, 10.071], [9.966, 13.96, 9.881], [11.98, 9.876, 8.317], [0.049, 13.018, 13.78], [8.358, 6.162, 6.393], [2.251, 3.688, 0.254], [3.934, 4.827, 5.33], [5.689, 3.13, 1.815], [3.315, 1.443, 13.179], [6.332, 14.106, 4.504], [3.021, 6.384, 3.17], [0.324, 10.863, 7.551], [13.27, 6.119, 10.094], [8.976, 12.177, 7.7], [9.055, 3.939, 9.12], [13.332, 9.507, 3.883], [4.428, 6.503, 9.096], [11.056, 8.762, 5.268], [10.357, 12.159, 4.817], [6.165, 0.441, 1.804], [0.313, 6.673, 6.133], [8.99, 12.587, 12.981], [11.563, 10.503, 0.187], [9.533, 8.187, 2.95], [9.246, 5.411, 0.048], [12.381, 5.671, 7.572], [1.538, 9.773, 1.513], [7.855, 11.673, 1.13], [5.401, 7.375, 2.21], [6.958, 14.03, 8.006], [13.523, 13.327, 6.932], [3.246, 0.595, 8.815], [9.818, 2.2, 6.336], [1.382, 3.116, 3.567], [7.514, 11.181, 11.02], [2.82, 8.752, 8.799], [6.331, 8.998, 8.354], [3.985, 9.715, 12.608], [10.566, 1.185, 0.608], [2.971, 6.018, 13.153], [12.198, 12.766, 10.906], [9.034, 6.302, 10.595], [0.509, 9.443, 11.687], [13.747, 2.481, 12.033], [0.703, 2.512, 6.241], [3.318, 9.191, 5.991], [7.313, 1.283, 12.251], [2.203, 13.57, 2.95], [10.005, 2.081, 12.221], [9.912, 0.617, 4.005], [13.322, 2.288, 9.309], [4.812, 10.45, 3.154], [12.519, 11.974, 2.89], [13.851, 1.505, 2.186], [9.008, 8.273, 8.631], [7.09, 10.064, 4.724], [4.145, 12.328, 13.582], [8.233, 4.045, 2.48], [5.641, 6.112, 13.845]]}}, "run_times": ["a learned potential's quench at 0.5 K/ps in LAMMPS, 4 melts to a run, 4 runs (400 atoms): 4,017 to 5,995 s each on 4 vCPUs (AMD EPYC).", "a learned potential's quench of 6 small cells in LAMMPS (80 atoms): 265 s on 4 vCPUs (AMD EPYC).", "r²SCAN-D3 relaxation, 6 runs (80 atoms): 149 to 607 s each on 16 vCPUs (AMD EPYC, Intel Xeon).", "r²SCAN-D3 single point, 6 runs (80 atoms): 10 to 29 s each on 16 vCPUs (AMD EPYC, Intel Xeon).", "HSE06 single point, 6 runs (80 atoms): 39 to 86 s each on 16 vCPUs (AMD EPYC, Intel Xeon)."]}